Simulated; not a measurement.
{"series": "The cleavage of hcp Ru on (0 0 0 1), with guests on Ru sites, 1 in 3 cells", "what_changes": "the guest", "about": "These values are gathered from the members' own records, and the series may have further members that aren't given here. A pair of members is compared in the methods that have both. The methods disagree on it if two put it in opposite orders, each by more than any stated margin, and it's otherwise too close to tell if one is within that margin. Signs are counted likewise. A percentage is null where the mean size is within the margin. Agreement between methods doesn't show that they're right.", "quantities": [{"quantity": "the change in the relaxed work of separation, in eV for each guest", "methods_and_checks": ["The work of separation is the energy to part the crystal at a cut, per unit area, and so is the sum of the two new faces' energies. The rigid one moves the two sides apart with no atom relaxed, and the traction is its slope with the opening. The relaxed work's change for each guest is the guest's energy on the new face less that in the crystal, which is the segregation energy in Rice and Wang's theory of embrittlement. A negative one weakens the crystal. The number of guests is fixed, as in a fast fracture, and every cell is neutral. r²SCAN relaxed a member in VASP 6.6.1 (a patched build), and any other functional is a single point on its structures, strained to its own lattice but for HSE06 and r²SCAN+rVV10. On the cases calculated so far, the main method missed its check against published measurements, most of them taken from abstracts or at second hand: against solutes' measured enthalpies of segregation to elements' surfaces, the sign was right in 63 of 69. The size was off by 85% (0.33 eV) at the median of 30, and typically 1.7 times the measured one, and the order was right in 87% of the pairs whose measurements differ by over 30%."], "members": [{"member": "Al", "r2SCAN": -1.05, "PBEsol": -1.13, "RPBE": -0.94, "r2SCAN+rVV10": -1.15}, {"member": "Co", "note": "From either of two starts, a single point for PBEsol's value kept under half the moments of the state that it repeats, so it may be another magnetic state's. From either of two starts, a single point for RPBE's value kept under half the moments of the state that it repeats, so it may be another magnetic state's.", "r2SCAN": -0.43, "PBEsol": -0.22, "RPBE": -0.29, "r2SCAN+rVV10": -0.46}, {"member": "Cu", "r2SCAN": -0.86, "PBEsol": -0.91, "RPBE": -0.87, "r2SCAN+rVV10": -0.91}, {"member": "Ta", "r2SCAN": -0.28, "PBEsol": -0.36, "RPBE": -0.21, "r2SCAN+rVV10": -0.31}], "agreement": {"margin": 0.03, "all methods": {"on_each_member's_sign": {"agree": 4, "disagree": 0}, "on_each_pair's_order": {"agree": 5, "disagree": 1}}, "PBEsol against r2SCAN": {"on_each_member's_sign": {"agree": 4, "disagree": 0}, "on_each_pair's_order": {"agree": 5, "disagree": 1}, "mean_difference": 0.0, "mean_absolute_difference_as_percent_of_the_mean_size": 16.0, "mean_absolute_difference_in_changes_between_members_as_percent_of_their_mean_size": 32.8}, "RPBE against r2SCAN": {"on_each_member's_sign": {"agree": 4, "disagree": 0}, "on_each_pair's_order": {"agree": 6, "disagree": 0}, "mean_difference": 0.0775, "mean_absolute_difference_as_percent_of_the_mean_size": 12.6, "mean_absolute_difference_in_changes_between_members_as_percent_of_their_mean_size": 17.9}, "r2SCAN+rVV10 against r2SCAN": {"on_each_member's_sign": {"agree": 4, "disagree": 0}, "on_each_pair's_order": {"agree": 6, "disagree": 0}, "mean_difference": -0.0525, "mean_absolute_difference_as_percent_of_the_mean_size": 8.0, "mean_absolute_difference_in_changes_between_members_as_percent_of_their_mean_size": 8.4}}}, {"quantity": "the change in the peak of the rigid traction, in per cent", "methods_and_checks": ["The work of separation is the energy to part the crystal at a cut, per unit area, and so is the sum of the two new faces' energies. The rigid one moves the two sides apart with no atom relaxed, and the traction is its slope with the opening. The relaxed work's change for each guest is the guest's energy on the new face less that in the crystal, which is the segregation energy in Rice and Wang's theory of embrittlement. A negative one weakens the crystal. The number of guests is fixed, as in a fast fracture, and every cell is neutral. r²SCAN relaxed a member in VASP 6.6.1 (a patched build), and any other functional is a single point on its structures, strained to its own lattice but for HSE06 and r²SCAN+rVV10. On the cases calculated so far, the main method missed its check against published measurements, most of them taken from abstracts or at second hand: against solutes' measured enthalpies of segregation to elements' surfaces, the sign was right in 63 of 69. The size was off by 85% (0.33 eV) at the median of 30, and typically 1.7 times the measured one, and the order was right in 87% of the pairs whose measurements differ by over 30%."], "members": [{"member": "Al", "r2SCAN": -10.4, "PBEsol": -11.7, "RPBE": -11.3, "r2SCAN+rVV10": -10.7}, {"member": "Co", "note": "From either of two starts, a single point for PBEsol's value kept under half the moments of the state that it repeats, so it may be another magnetic state's. From either of two starts, a single point for RPBE's value kept under half the moments of the state that it repeats, so it may be another magnetic state's.", "r2SCAN": -6.3, "PBEsol": -3.1, "RPBE": -4.7, "r2SCAN+rVV10": -6.2}, {"member": "Cu", "r2SCAN": -10.0, "PBEsol": -9.7, "RPBE": -11.6, "r2SCAN+rVV10": -9.9}, {"member": "Ta", "r2SCAN": -3.7, "PBEsol": -4.4, "RPBE": -3.7, "r2SCAN+rVV10": -3.8}], "agreement": {"margin": 1.0, "all methods": {"on_each_member's_sign": {"agree": 4, "disagree": 0}, "on_each_pair's_order": {"agree": 4, "disagree": 1, "too_close_to_tell": 1}}, "PBEsol against r2SCAN": {"on_each_member's_sign": {"agree": 4, "disagree": 0}, "on_each_pair's_order": {"agree": 4, "disagree": 1, "too_close_to_tell": 1}, "mean_difference": 0.375, "mean_absolute_difference_as_percent_of_the_mean_size": 18.1, "mean_absolute_difference_in_changes_between_members_as_percent_of_their_mean_size": 60.9}, "RPBE against r2SCAN": {"on_each_member's_sign": {"agree": 4, "disagree": 0}, "on_each_pair's_order": {"agree": 4, "disagree": 0, "too_close_to_tell": 2}, "mean_difference": -0.225, "mean_absolute_difference_as_percent_of_the_mean_size": 13.5, "mean_absolute_difference_in_changes_between_members_as_percent_of_their_mean_size": 44.1}, "r2SCAN+rVV10 against r2SCAN": {"on_each_member's_sign": {"agree": 4, "disagree": 0}, "on_each_pair's_order": {"agree": 5, "disagree": 0, "too_close_to_tell": 1}, "mean_difference": -0.05, "mean_absolute_difference_as_percent_of_the_mean_size": 2.0, "mean_absolute_difference_in_changes_between_members_as_percent_of_their_mean_size": 5.9}}}]}